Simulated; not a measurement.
{"series": "On a face-centred cubic metal's (111) face with an adatom, a metal atom takes 2 hfac", "what_changes": "the metal", "about": "These values are gathered from the members' own records, and the series may have further members that aren't given here. A pair of members is compared in the methods that have both. The methods disagree on it if two put it in opposite orders, each by more than any stated margin, and it's otherwise too close to tell if one is within that margin. Signs are counted likewise. A percentage is null where the mean size is within the margin. Agreement between methods doesn't show that they're right.", "quantities": [{"quantity": "the energy to take up the last ligand from its acid, in eV", "methods_and_checks": ["A model of a step in thermal atomic layer etching. Materials and reagents are varied systematically, so this pair needn't be a known or workable etch. Each value is the energy of its equation's right side less the left, so a large positive one is a very unfavourable step. What isn't in square brackets is a gas. Each gas is the one written molecule, though some would condense or form dimers, as those of Al and Ga do strongly. Plane-wave PAW DFT, with no zero-point terms. Learned potentials proposed the structures, r²SCAN+rVV10 converged them, and any other method is a single point on those. RPBE has no dispersion term, so can put a state that dispersion binds, as it does a large adsorbed molecule, far too high. This sort of step hasn't been checked against measurements on surfaces."], "members": [{"member": "Cu", "note": "[Cu with 1 hfac] + Hhfac → [Cu with 2 hfac] + 0.5 H₂. hfac is hexafluoroacetylacetonate. Its own record lists a doubt.", "r²SCAN+rVV10": -0.94, "rev-vdW-DF2": -0.44, "RPBE": 1.26}, {"member": "Ir", "note": "[Ir with 1 hfac] + Hhfac → [Ir with 2 hfac] + 0.5 H₂. A ligand's carbon atoms bond to the terrace. hfac is hexafluoroacetylacetonate.", "r²SCAN+rVV10": -2.28, "rev-vdW-DF2": -1.48, "RPBE": 1.85}, {"member": "Ni", "note": "[Ni with 1 hfac] + Hhfac → [Ni with 2 hfac] + 0.5 H₂. A ligand's carbon atoms bond to the terrace. The surface has reduced one hfac or more, by their Bader charges. hfac is hexafluoroacetylacetonate. Its own record lists a doubt.", "r²SCAN+rVV10": -2.76, "rev-vdW-DF2": -1.63, "RPBE": 0.86}, {"member": "Rh", "note": "[Rh with 1 hfac] + Hhfac → [Rh with 2 hfac] + 0.5 H₂. A ligand's carbon atoms bond to the terrace. hfac is hexafluoroacetylacetonate. Its own record lists a doubt.", "r²SCAN+rVV10": -3.03, "rev-vdW-DF2": -2.34, "RPBE": 0.1}], "agreement": {"margin": 0.03, "rev-vdW-DF2 against r²SCAN+rVV10": {"on_each_member's_sign": {"agree": 4, "disagree": 0}, "on_each_pair's_order": {"agree": 6, "disagree": 0}, "mean_difference": 0.78, "mean_absolute_difference_as_percent_of_the_mean_size": 34.6, "mean_absolute_difference_in_changes_between_members_as_percent_of_their_mean_size": 29.6}, "RPBE against r²SCAN+rVV10": {"on_each_member's_sign": {"agree": 0, "disagree": 4}, "on_each_pair's_order": {"agree": 5, "disagree": 1}, "mean_difference": 3.27, "mean_absolute_difference_as_percent_of_the_mean_size": 145.2, "mean_absolute_difference_in_changes_between_members_as_percent_of_their_mean_size": 93.0}}}, {"quantity": "the energy for the atom to leave with its ligands, in eV", "methods_and_checks": ["A model of a step in thermal atomic layer etching. Materials and reagents are varied systematically, so this pair needn't be a known or workable etch. Each value is the energy of its equation's right side less the left, so a large positive one is a very unfavourable step. What isn't in square brackets is a gas. Each gas is the one written molecule, though some would condense or form dimers, as those of Al and Ga do strongly. Plane-wave PAW DFT, with no zero-point terms. Learned potentials proposed the structures, r²SCAN+rVV10 converged them, and any other method is a single point on those. RPBE has no dispersion term, so can put a state that dispersion binds, as it does a large adsorbed molecule, far too high. This sort of step hasn't been checked against measurements on surfaces."], "members": [{"member": "Cu", "note": "[Cu with 2 hfac] → [flat surface] + Cu(hfac)₂. Its own record lists a doubt.", "r²SCAN+rVV10": 2.14, "rev-vdW-DF2": 1.61, "RPBE": -0.87}, {"member": "Ir", "note": "[Ir with 2 hfac] → [flat surface] + Ir(hfac)₂. A ligand's carbon atoms bond to the terrace.", "r²SCAN+rVV10": 4.68, "rev-vdW-DF2": 3.74, "RPBE": -0.16}, {"member": "Ni", "note": "[Ni with 2 hfac] → [flat surface] + Ni(hfac)₂. A ligand's carbon atoms bond to the terrace. The surface has reduced one hfac or more, by their Bader charges. In r²SCAN+rVV10 another spin of Ni(hfac)₂ lies within 0.3 eV, which the other methods didn't calculate and may prefer. Its own record lists a doubt.", "r²SCAN+rVV10": 4.05, "rev-vdW-DF2": 2.31, "RPBE": -2.1}, {"member": "Rh", "note": "[Rh with 2 hfac] → [flat surface] + Rh(hfac)₂. A ligand's carbon atoms bond to the terrace. Its own record lists a doubt.", "r²SCAN+rVV10": 5.2, "rev-vdW-DF2": 4.01, "RPBE": -0.4}], "agreement": {"margin": 0.03, "rev-vdW-DF2 against r²SCAN+rVV10": {"on_each_member's_sign": {"agree": 4, "disagree": 0}, "on_each_pair's_order": {"agree": 6, "disagree": 0}, "mean_difference": -1.1, "mean_absolute_difference_as_percent_of_the_mean_size": 27.4, "mean_absolute_difference_in_changes_between_members_as_percent_of_their_mean_size": 39.6}, "RPBE against r²SCAN+rVV10": {"on_each_member's_sign": {"agree": 0, "disagree": 4}, "on_each_pair's_order": {"agree": 4, "disagree": 2}, "mean_difference": -4.9, "mean_absolute_difference_as_percent_of_the_mean_size": 122.0, "mean_absolute_difference_in_changes_between_members_as_percent_of_their_mean_size": 103.8}}}, {"quantity": "the energy of the whole removal from this site, in eV", "methods_and_checks": ["A model of a step in thermal atomic layer etching. Materials and reagents are varied systematically, so this pair needn't be a known or workable etch. Each value is the energy of its equation's right side less the left, so a large positive one is a very unfavourable step. What isn't in square brackets is a gas. Each gas is the one written molecule, though some would condense or form dimers, as those of Al and Ga do strongly. Plane-wave PAW DFT, with no zero-point terms. Learned potentials proposed the structures, r²SCAN+rVV10 converged them, and any other method is a single point on those. RPBE has no dispersion term, so can put a state that dispersion binds, as it does a large adsorbed molecule, far too high. This sort of step hasn't been checked against measurements on surfaces."], "members": [{"member": "Cu", "note": "[surface] + 2 Hhfac → [flat surface] + Cu(hfac)₂ + H₂. Its own record lists a doubt.", "r²SCAN+rVV10": -0.17, "rev-vdW-DF2": 0.22, "RPBE": 0.28}, {"member": "Ir", "note": "[surface] + 2 Hhfac → [flat surface] + Ir(hfac)₂ + H₂.", "r²SCAN+rVV10": 0.37, "rev-vdW-DF2": 0.54, "RPBE": 0.64}, {"member": "Ni", "note": "[surface] + 2 Hhfac → [flat surface] + Ni(hfac)₂ + H₂. In r²SCAN+rVV10 another spin of Ni(hfac)₂ lies within 0.3 eV, which the other methods didn't calculate and may prefer. Its own record lists a doubt.", "r²SCAN+rVV10": -1.15, "rev-vdW-DF2": -0.79, "RPBE": -0.54}, {"member": "Rh", "note": "[surface] + 2 Hhfac → [flat surface] + Rh(hfac)₂ + H₂. Its own record lists a doubt.", "r²SCAN+rVV10": 0.08, "rev-vdW-DF2": 0.19, "RPBE": 0.38}], "agreement": {"margin": 0.03, "rev-vdW-DF2 against r²SCAN+rVV10": {"on_each_member's_sign": {"agree": 3, "disagree": 1}, "on_each_pair's_order": {"agree": 5, "disagree": 0, "too_close_to_tell": 1}, "mean_difference": 0.258, "mean_absolute_difference_as_percent_of_the_mean_size": 58.2, "mean_absolute_difference_in_changes_between_members_as_percent_of_their_mean_size": 21.4}, "RPBE against r²SCAN+rVV10": {"on_each_member's_sign": {"agree": 3, "disagree": 1}, "on_each_pair's_order": {"agree": 6, "disagree": 0}, "mean_difference": 0.407, "mean_absolute_difference_as_percent_of_the_mean_size": 92.1, "mean_absolute_difference_in_changes_between_members_as_percent_of_their_mean_size": 24.3}}}, {"quantity": "the energy of the whole removal from the bulk crystal, in eV", "methods_and_checks": ["A model of a step in thermal atomic layer etching. Materials and reagents are varied systematically, so this pair needn't be a known or workable etch. Each value is the energy of its equation's right side less the left, so a large positive one is a very unfavourable step. What isn't in square brackets is a gas. Each gas is the one written molecule, though some would condense or form dimers, as those of Al and Ga do strongly. Plane-wave PAW DFT, with no zero-point terms. Learned potentials proposed the structures, r²SCAN+rVV10 converged them, and any other method is a single point on those. RPBE has no dispersion term, so can put a state that dispersion binds, as it does a large adsorbed molecule, far too high. This sort of step hasn't been checked against measurements on surfaces."], "members": [{"member": "Cu", "note": "[Cu's share of the crystal] + 2 Hhfac → Cu(hfac)₂ + H₂. Its own record lists a doubt.", "r²SCAN+rVV10": 0.8, "rev-vdW-DF2": 1.05, "RPBE": 0.99}, {"member": "Ir", "note": "[Ir's share of the crystal] + 2 Hhfac → Ir(hfac)₂ + H₂.", "r²SCAN+rVV10": 2.51, "rev-vdW-DF2": 2.52, "RPBE": 2.43}, {"member": "Ni", "note": "[Ni's share of the crystal] + 2 Hhfac → Ni(hfac)₂ + H₂. In r²SCAN+rVV10 another spin of Ni(hfac)₂ lies within 0.3 eV, which the other methods didn't calculate and may prefer. Its own record lists a doubt.", "r²SCAN+rVV10": 0.16, "rev-vdW-DF2": 0.35, "RPBE": 0.46}, {"member": "Rh", "note": "[Rh's share of the crystal] + 2 Hhfac → Rh(hfac)₂ + H₂. Its own record lists a doubt.", "r²SCAN+rVV10": 1.67, "rev-vdW-DF2": 1.81, "RPBE": 1.68}], "agreement": {"margin": 0.03, "rev-vdW-DF2 against r²SCAN+rVV10": {"on_each_member's_sign": {"agree": 4, "disagree": 0}, "on_each_pair's_order": {"agree": 6, "disagree": 0}, "mean_difference": 0.148, "mean_absolute_difference_as_percent_of_the_mean_size": 11.5, "mean_absolute_difference_in_changes_between_members_as_percent_of_their_mean_size": 9.7}, "RPBE against r²SCAN+rVV10": {"on_each_member's_sign": {"agree": 4, "disagree": 0}, "on_each_pair's_order": {"agree": 6, "disagree": 0}, "mean_difference": 0.105, "mean_absolute_difference_as_percent_of_the_mean_size": 11.3, "mean_absolute_difference_in_changes_between_members_as_percent_of_their_mean_size": 16.7}}}]}